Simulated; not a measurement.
{"reaction": "PtH(CH3)2Cp + BH3 → PtH2(CH3)Cp + BH2CH3", "what": "Exchange of ligands in the gas: CH3 on Pt changes places with H on the B of BH3.", "abbreviations": {"Cp": "cyclopentadienyl, C5H5"}, "about": "One reaction of two uncharged molecules in the gas. The first is a precursor for atomic layer or chemical vapour deposition, a fragment of one or the product of its earlier exchanges, and the other a co-reactant, etchant, by-product or radical that it may meet. Such reactions run where doses overlap, and are only analogues of those on a surface. The reaction was listed by rule, so the same pair may react faster in another way, and its molecules may never have been made. Each is taken as a monomer, though some, such as BH3 and many of Al's, dimerise. Formulas show which atoms are joined, and no multiple bonds.", "method": {"program": "PySCF 2.15.1, in Gaussian basis sets with density fitting. Elements beyond Kr have scalar-relativistic core potentials, and lighter ones no relativity.", "search": "The learned potential OrbMol-v2 searched each molecule's shapes, conformers and spins. It sought the path from random guesses with the bonds half made, and by drawing the free molecules together, and followed each saddle down on both sides. Isomers of one complex are taken to interconvert freely.", "structures": "The lowest few forms of each molecule and the lowest path's saddles were relaxed in ωB97X-D3(BJ), in def2-TZVP with def2-SVP on C and H. So were that path's intermediates, and the reactants' complex and the deepest one where the potential binds them by over 34 kJ/mol, in one whole spin. That functional also gave the harmonic vibrations (by finite differences), the dipoles, the Mayer bond orders and the Hirshfeld charges, whose free atoms are spherical, spin-restricted Hartree–Fock ones.", "energies": "Single points on those structures in def2-TZVPD, with no counterpoise correction. ωB97M-V is the main method, and each molecule has the spin that is lowest in it. Open shells are unrestricted, and so is a singlet saddle, pair's complex or molecule with a partly filled d shell, where ωB97X-D3(BJ) finds that lower. Those states were tested for stability only in that functional, from which the others start. The d⁰ molecules of Cr, Ru and Os were tested too, unless a doubt says otherwise, but are taken as open shells only where all four functionals prefer that by 8 kJ/mol or more, since exact exchange favours it. Other singlet molecules are restricted and untested. r²SCAN has no exact exchange, and usually puts barriers too low. Spin–orbit coupling is left out, but for the levels of free O, OH and halogen atoms, which are from separate first-order PBE0 runs in our DFT code.", "CCSD(T)": "On restricted Hartree–Fock orbitals with a frozen core, in def2-TZVPP, plus MP2's change on going to def2-QZVPP. It isn't extrapolated to a complete basis. Transition metals' outer s and p shells, and the d shells of Ga to Br and In to I, are correlated in these valence bases with no counterpoise correction, which overbinds their saddles and complexes (by up to 26 kJ/mol, or 39%, in a few tests in MP2).", "thermal_terms": "Ideal gases at 1 bar, of rigid rotors with unscaled harmonic vibrations, each in one conformer. The entropy of modes under about 100 cm⁻¹ is damped by Grimme's formula. All the methods share these terms.", "rates": "Transition-state theory from the free reactants over each saddle, with Eckart's tunnelling. That is in series with their meeting, as hard spheres 5 Å across, and with the products' parting, by detailed balance with such a meeting (or for a single product, with its falling apart at kT/h). They're forward rates, in the limit of high pressure, with any complex in a steady state. An error of 10 kJ/mol changes one eightfold at 300 °C. The shared entropies' error can be tenfold too, and isn't in the spread."}, "known_errors": ["Against measurements on small molecules, ωB97M-V missed three of our five marks. Its reaction enthalpies are off by 7 kJ/mol on average (8%) in 27 cases with no transition metal, which passed, and by 20 (24%) in 14 with one, which missed. Its 16 rates of abstraction are off threefold on average, which passed. Its 12 other rates are off twentyfold, and their changes between like cases by 106%, which missed. The worst are its only two of transition metals: Ti(NMe2)4 with NH3 is ten million times too slow, for no known reason, and Fe(CO)4 with H2, which changes spin, 20,000 times too fast. Its 20 activation energies are off by 7 kJ/mol (42%), which missed. In that order CCSD(T), which lacks that Ti case, is off by 6%, 16%, elevenfold, eightfold and 21%. Four more cases have no calculated rate. Nearly all the rates are of silanes and germanes, and none is of Mo, W, Ru, Rh or Ir, nor of an exchange between centres, a silylation, an addition to an oxo or a transfer of O.", "In 47 random cases with a rate, most of them small, a separate search from other random starts gave one over ten times higher in 1 (2%), by 300,000 times, and over ten times lower in 2.", "DFT refines only the potential's lowest saddle for a stage, unless that fails. "], "molecules": {"PtH(CH3)2Cp": {"spin": "singlet", "reacting_bonds": ["Pt–C 2.05 Å, order 0.91"], "charges_e": ["Pt +0.42"], "dipole_D": 1.45, "symmetry_number": 1}, "BH3": {"spin": "singlet", "reacting_bonds": ["B–H 1.20 Å, order 0.98"], "charges_e": ["B +0.18"], "dipole_D": 0.0, "symmetry_number": 6}, "PtH2(CH3)Cp": {"spin": "singlet", "reacting_bonds": ["Pt–H 1.54 Å, order 0.88"], "charges_e": ["Pt +0.34"], "dipole_D": 1.7, "symmetry_number": 1}, "BH2CH3": {"spin": "singlet", "reacting_bonds": ["B–C 1.56 Å, order 1.16"], "charges_e": ["B +0.18"], "dipole_D": 0.71, "symmetry_number": 1}}, "reaction_enthalpy_at_298_K_kJ_mol": {"ωB97M-V": -78.9, "PW6B95-D3(BJ)": -76.9, "PBE0-D3(BJ)": -80.5, "r²SCAN-D4": -79.2, "CCSD(T)": -70.4, "range": "10.1 kJ/mol, 13% of their mean size", "signs": "agree"}, "of_which_zero_point_kJ_mol": 2.3, "reaction_entropy_at_298_K_J_mol_K": 17.5, "ωB97M-V_reaction_free_energy_at_1_bar_kJ_mol": {"100 °C": -85.6, "200 °C": -87.6, "300 °C": -89.6, "400 °C": -91.6}, "paths": [{"whole_spin": "singlet", "tries": 200, "path": "The lowest found. A lower one may exist.", "stages": [{"saddle_between": "the reactants' complex and an intermediate with both the old and the new bonds, by descents in DFT", "imaginary_mode_cm-1": "213i", "enthalpy_over_the_free_reactants_at_298_K_kJ_mol": {"ωB97M-V": 65.2, "PW6B95-D3(BJ)": 56.1, "PBE0-D3(BJ)": 49.2, "r²SCAN-D4": 45.6, "range": "19.6 kJ/mol, 36% of their mean size", "signs": "agree"}, "of_which_zero_point_kJ_mol": 9.7, "entropy_at_298_K_J_mol_K": -156.4, "parting": ["Pt–C 2.07 Å, order 0.78", "B–H 1.22 Å, order 0.84"], "forming": ["Pt–H 2.10 Å, order 0.10", "B–C 2.22 Å, order 0.28"], "other_bonds_between_the_two": ["H–B 1.64 Å, order 0.18"], "charge_on_the_first_reactants_atoms_e": 0.17, "structure_Å": "Pt 0.00 0.00 0.00; C 0.21 1.97 -0.43; H -0.01 2.57 0.46; H -0.49 2.23 -1.24; H 1.24 2.19 -0.77; C 1.00 -0.41 -1.77; H 2.00 0.04 -1.83; H 0.36 -0.04 -2.59; H 1.13 -1.48 -2.08; C -1.46 0.21 1.75; H -1.20 0.89 2.56; C -2.14 0.58 0.54; H -2.37 1.60 0.22; C -2.43 -0.60 -0.17; H -2.93 -0.66 -1.14; C -2.14 -1.72 0.70; H -2.26 -2.77 0.44; C -1.57 -1.23 1.87; H -1.18 -1.83 2.69; H 1.42 0.16 0.56; B 1.09 -2.36 -0.70; H 0.47 -2.03 0.29; H 0.52 -3.14 -1.41; H 2.28 -2.41 -0.58"}], "lowest_complexes_found": [{"what": "the reactants' complex", "enthalpy_over_the_free_reactants_at_298_K_kJ_mol": {"ωB97M-V": -37.5, "PW6B95-D3(BJ)": -46.0, "PBE0-D3(BJ)": -53.7, "r²SCAN-D4": -54.0, "range": "16.5 kJ/mol, 35% of their mean size", "signs": "agree"}, "entropy_at_298_K_J_mol_K": -148.2, "parting": ["Pt–C 2.06 Å, order 0.96", "B–H 1.20 Å, order 0.98"], "forming": ["Pt–H 2.87 Å, order 0.00", "B–C 3.16 Å, order 0.00"], "other_bonds_between_the_two": ["Pt–B 2.59 Å, order 0.19", "H–B 1.48 Å, order 0.31"], "charge_on_the_first_reactants_atoms_e": 0.34}]}], "rates": {"°C": [100, 200, 300, 400], "log10_rate_constant_cm3_per_molecule_and_s": {"ωB97M-V": [-23.7, -21.6, -20.2, -19.2], "PW6B95-D3(BJ)": [-22.4, -20.6, -19.4, -18.5], "PBE0-D3(BJ)": [-21.5, -19.8, -18.7, -17.9], "r²SCAN-D4": [-21.0, -19.4, -18.4, -17.7], "range": [2.7, 2.2, 1.8, 1.5]}, "ωB97M-V_log10_chance_per_collision": [-14.5, -12.4, -11.1, -10.1], "ωB97M-V_limited_at_300_°C_by": "a saddle", "ωB97M-V_tunnelling_factor_at_the_highest_saddle": [1.0, 1.0, 1.0, 1.0]}, "doubts": ["Some of these results are doubtful; see the notes after them."], "notes_on_the_results": {"doubts": ["DFT didn't confirm the potential's lowest saddle for a stage of the singlet path, so the one given is from its next, which was up to 39 kJ/mol higher.", "In DFT the singlet path stops at an intermediate, and the rest of the way wasn't followed, so a higher saddle may have been missed."]}, "run_times": ["search over shapes, conformers and spins, with the learned potential OrbMol-v2, 4 runs (4 to 20 atoms): 12 to 120 s each on 4 vCPUs (AMD EPYC, Intel Xeon).", "ωB97X-D3(BJ) relaxations and vibrations, and single points in four functionals, in PySCF, 2 runs (17 to 20 atoms): 737 to 1,260 s each on 8 vCPUs (AMD EPYC).", "ωB97X-D3(BJ) relaxations and vibrations, and single points in four functionals, in PySCF, 2 runs (4 to 7 atoms): 14 to 70 s each on 4 vCPUs (AMD EPYC, Intel Xeon).", "search for a reaction's path, with the learned potential OrbMol-v2, 2 runs (24 atoms): 616 to 1,269 s each on 16 vCPUs (AMD EPYC, Intel Xeon).", "ωB97X-D3(BJ) saddle search and vibrations, and single points in four functionals, in PySCF (24 atoms): 6,025 s on 8 vCPUs (AMD EPYC).", "ωB97X-D3(BJ) descents from a saddle, in PySCF (24 atoms): 2,723 s on 8 vCPUs (Intel Xeon).", "ωB97X-D3(BJ) relaxation of a complex, its vibrations, and single points in four functionals, in PySCF (24 atoms): 1,781 s on 8 vCPUs (AMD EPYC).", "CCSD(T) in a triple-zeta basis, and MP2 in that and a quadruple-zeta one, in PySCF, 2 runs (17 to 20 atoms): 3,691 to 4,246 s each on 32 vCPUs (AMD EPYC, Intel Xeon).", "CCSD(T) in a triple-zeta basis, and MP2 in that and a quadruple-zeta one, in PySCF, 2 runs (4 to 7 atoms): 5 to 24 s each on 4 vCPUs (AMD EPYC)."]}